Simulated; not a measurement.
{"series": "Clusters of 4 atoms on bare RuAl(110)", "what_changes": "the metal", "about": "These values are gathered from the members' own records, and the series may have further members that aren't given here. A pair of members is compared in the methods that have both. The methods disagree on it if two put it in opposite orders, each by more than any stated margin, and it's otherwise too close to tell if one is within that margin. Signs are counted likewise. A percentage is null where the mean size is within the margin. Agreement between methods doesn't show that they're right.", "quantities": [{"quantity": "heaped less flat, for the whole cluster (positive if flat is lower), in eV", "methods_and_checks": ["Slab DFT in our DFT code, on the lowest flat and heaped clusters that a search with learned potentials and DFT found. Each semilocal method relaxed those, and any hybrid's or VASP's values are single points. A positive binding is a gain. One that breaks or much stretches a bond of the slab counts as reacted, and is used only where no other was found, or where most clusters react. A cluster is heaped if an atom sits on top of others, or stands over 1.2 Å above one and clearly further from the slab, so an upright one counts. Any other is called flat, and can be tilted, puckered or even three-dimensional. Either may be a saddle. This method missed our own marks against measurements. In r²SCAN+rVV10, dimers' binding on metals had a median error of 47% (0.09 eV; always guessing the measured median gives 34%), too strong in 6 of 14, with the right sign in 10 of 11 changes over 0.1 eV. Lone atoms' binding, nearly all on metals, had a median error of 26% (0.53 eV; always guessing the measured median gives 15%), too strong in 21 of 26, with the right sign in 48 of 62 changes over 0.1 eV. Whether the flat cluster of six is the lower gave the observed wetting in 50 of 59 pairs, and wrongly said 'wets' in 9 and 'does not wet' in 0, while guessing that metals alone are wetted gets 50. No nitride, silica or passivated face was among these. The search can miss a form's lowest cluster, and the slab, its mesh or a sheet's cell can be too small. A search of twice the effort from another seed, on 25 random pairs whose surface mostly stays intact, ended over 0.1 eV lower for 8 of 129 structures and as much higher for 1 (by at most 1.2 eV, or 11% of that one's binding against free atoms). It found 6 forms that the first hadn't, and missed 3. With a denser mesh (and a metal one layer thicker) or a wider sheet, the binding per atom of 12 clusters of four against free atoms moved by at most 0.09 eV (2%). Heaped less flat moved by at most 0.11 eV (10% of its mean size), but for one case whose new search missed the lowest heap, by 2.0 eV."], "members": [{"member": "Ag", "note": "Its own record lists doubts.", "PBEsol": 0.94, "r²SCAN+rVV10": 1.02, "RPBE": 0.63}, {"member": "Al", "note": "Its own record lists doubts.", "PBEsol": 1.28, "r²SCAN+rVV10": 1.34, "RPBE": 0.94}, {"member": "Au", "note": "In r²SCAN+rVV10 its lone adatom is another, from a wider search. Its own record lists doubts.", "PBEsol": 0.75, "r²SCAN+rVV10": 0.73, "RPBE": 0.43}, {"member": "Co", "note": "Its own record lists doubts.", "PBEsol": 1.19, "r²SCAN+rVV10": 1.46, "RPBE": 1.11}, {"member": "Cu", "note": "Its own record lists doubts.", "PBEsol": 1.13, "r²SCAN+rVV10": 1.15, "RPBE": 0.81}, {"member": "Fe", "note": "Its own record lists doubts.", "PBEsol": 1.39, "r²SCAN+rVV10": 1.46, "RPBE": 1.12}, {"member": "In", "note": "Its own record lists doubts.", "PBEsol": 0.8, "r²SCAN+rVV10": 0.86, "RPBE": 0.65}, {"member": "Ir", "note": "Its own record lists doubts.", "PBEsol": 1.36, "r²SCAN+rVV10": 1.4, "RPBE": 1.14}, {"member": "Mn", "note": "Its own record lists doubts.", "PBEsol": 1.81, "r²SCAN+rVV10": 1.86, "RPBE": 1.53}, {"member": "Mo", "note": "Its own record lists doubts.", "PBEsol": 1.53, "r²SCAN+rVV10": 1.84, "RPBE": 1.52}, {"member": "Nb", "note": "Its own record lists doubts.", "PBEsol": 2.14, "r²SCAN+rVV10": 2.17, "RPBE": 1.76}, {"member": "Pd", "note": "Its own record lists doubts.", "PBEsol": 1.63, "r²SCAN+rVV10": 1.62, "RPBE": 1.39}, {"member": "Pt", "note": "Its own record lists doubts.", "PBEsol": 1.43, "r²SCAN+rVV10": 1.6, "RPBE": 1.18}, {"member": "Re", "note": "Its own record lists doubts.", "PBEsol": 1.95, "r²SCAN+rVV10": 1.92, "RPBE": 1.77}, {"member": "Rh", "note": "In r²SCAN+rVV10 its lone adatom is another, from a wider search. Its own record lists doubts.", "PBEsol": 1.44, "r²SCAN+rVV10": 1.6, "RPBE": 1.29}, {"member": "Ru", "note": "Its own record lists doubts.", "PBEsol": 1.64, "r²SCAN+rVV10": 1.89, "RPBE": 1.58}, {"member": "Sb", "note": "Its own record lists doubts.", "PBEsol": 2.51, "r²SCAN+rVV10": 2.56, "RPBE": 2.12}, {"member": "Sn", "note": "Its own record lists doubts.", "PBEsol": 1.44, "RPBE": 1.14}, {"member": "Ta", "note": "Its own record lists doubts.", "PBEsol": 2.05, "r²SCAN+rVV10": 2.1, "RPBE": 1.64}, {"member": "Ti", "note": "Its own record lists doubts.", "PBEsol": 3.23, "r²SCAN+rVV10": 3.01, "RPBE": 2.57}, {"member": "W", "note": "Its own record lists doubts.", "PBEsol": 1.2, "r²SCAN+rVV10": 1.2, "RPBE": 0.98}, {"member": "Zn", "note": "Its own record lists doubts.", "PBEsol": 1.04, "r²SCAN+rVV10": 1.13, "RPBE": 0.6}], "agreement": {"margin": 0.05, "RPBE against PBEsol": {"on_each_member's_sign": {"agree": 22, "disagree": 0}, "on_each_pair's_order": {"agree": 206, "disagree": 3, "too_close_to_tell": 22}, "mean_difference": -0.272, "mean_absolute_difference_as_percent_of_the_mean_size": 17.7, "mean_absolute_difference_in_changes_between_members_as_percent_of_their_mean_size": 25.5}, "r²SCAN+rVV10 against PBEsol": {"on_each_member's_sign": {"agree": 21, "disagree": 0}, "on_each_pair's_order": {"agree": 191, "disagree": 3, "too_close_to_tell": 16}, "mean_difference": 0.0705, "mean_absolute_difference_as_percent_of_the_mean_size": 6.3, "mean_absolute_difference_in_changes_between_members_as_percent_of_their_mean_size": 19.2}}}, {"quantity": "binding per atom, against lone adatoms, in eV", "methods_and_checks": ["Slab DFT in our DFT code, on the lowest flat and heaped clusters that a search with learned potentials and DFT found. Each semilocal method relaxed those, and any hybrid's or VASP's values are single points. A positive binding is a gain. One that breaks or much stretches a bond of the slab counts as reacted, and is used only where no other was found, or where most clusters react. A cluster is heaped if an atom sits on top of others, or stands over 1.2 Å above one and clearly further from the slab, so an upright one counts. Any other is called flat, and can be tilted, puckered or even three-dimensional. Either may be a saddle. This method missed our own marks against measurements. In r²SCAN+rVV10, dimers' binding on metals had a median error of 47% (0.09 eV; always guessing the measured median gives 34%), too strong in 6 of 14, with the right sign in 10 of 11 changes over 0.1 eV. Lone atoms' binding, nearly all on metals, had a median error of 26% (0.53 eV; always guessing the measured median gives 15%), too strong in 21 of 26, with the right sign in 48 of 62 changes over 0.1 eV. Whether the flat cluster of six is the lower gave the observed wetting in 50 of 59 pairs, and wrongly said 'wets' in 9 and 'does not wet' in 0, while guessing that metals alone are wetted gets 50. No nitride, silica or passivated face was among these. The search can miss a form's lowest cluster, and the slab, its mesh or a sheet's cell can be too small. A search of twice the effort from another seed, on 25 random pairs whose surface mostly stays intact, ended over 0.1 eV lower for 8 of 129 structures and as much higher for 1 (by at most 1.2 eV, or 11% of that one's binding against free atoms). It found 6 forms that the first hadn't, and missed 3. With a denser mesh (and a metal one layer thicker) or a wider sheet, the binding per atom of 12 clusters of four against free atoms moved by at most 0.09 eV (2%). Heaped less flat moved by at most 0.11 eV (10% of its mean size), but for one case whose new search missed the lowest heap, by 2.0 eV."], "members": [{"member": "Ag", "note": "Its own record lists doubts.", "PBEsol": 0.24, "RPBE": 0.11}, {"member": "Al", "note": "Its own record lists doubts.", "PBEsol": -0.06, "r²SCAN+rVV10": -0.03, "RPBE": -0.02}, {"member": "Au", "note": "In r²SCAN+rVV10 its lone adatom is another, from a wider search. Its own record lists doubts.", "PBEsol": 0.24, "r²SCAN+rVV10": 0.18, "RPBE": 0.07}, {"member": "Bi", "note": "Its own record lists doubts.", "PBEsol": 0.1, "r²SCAN+rVV10": 0.08, "RPBE": 0.06}, {"member": "Co", "note": "Its own record lists doubts.", "PBEsol": 0.27, "r²SCAN+rVV10": 0.27, "RPBE": 0.28}, {"member": "Cu", "note": "Its own record lists doubts.", "PBEsol": 0.29, "r²SCAN+rVV10": 0.32, "RPBE": 0.2}, {"member": "Fe", "note": "Its own record lists doubts.", "PBEsol": 0.17}, {"member": "In", "note": "Its own record lists doubts.", "PBEsol": -0.06, "r²SCAN+rVV10": -0.04, "RPBE": -0.06}, {"member": "Ir", "note": "Its own record lists doubts.", "PBEsol": 0.52, "r²SCAN+rVV10": 0.55, "RPBE": 0.47}, {"member": "Mn", "note": "Its own record lists doubts.", "PBEsol": 0.12, "r²SCAN+rVV10": 0.08, "RPBE": 0.07}, {"member": "Mo", "note": "Its own record lists doubts.", "PBEsol": 0.25, "r²SCAN+rVV10": 0.32, "RPBE": 0.36}, {"member": "Nb", "note": "Its own record lists doubts.", "PBEsol": -0.06, "r²SCAN+rVV10": -0.03, "RPBE": 0.0}, {"member": "Pd", "note": "Its own record lists doubts.", "r²SCAN+rVV10": 0.09, "RPBE": 0.05}, {"member": "Pt", "note": "Its own record lists doubts.", "PBEsol": 0.21, "RPBE": 0.06}, {"member": "Re", "note": "Its own record lists doubts.", "PBEsol": 0.72, "r²SCAN+rVV10": 0.74, "RPBE": 0.78}, {"member": "Rh", "note": "In r²SCAN+rVV10 its lone adatom is another, from a wider search. Its own record lists doubts.", "PBEsol": 0.3, "r²SCAN+rVV10": 0.23, "RPBE": 0.24}, {"member": "Ru", "note": "Its own record lists doubts.", "PBEsol": 0.44, "r²SCAN+rVV10": 0.47, "RPBE": 0.47}, {"member": "Sb", "note": "Its own record lists doubts.", "PBEsol": 0.04, "r²SCAN+rVV10": 0.02, "RPBE": 0.02}, {"member": "Sn", "note": "Its own record lists doubts.", "PBEsol": -0.02, "RPBE": -0.04}, {"member": "Ta", "note": "Its own record lists doubts.", "PBEsol": -0.11, "r²SCAN+rVV10": -0.04, "RPBE": -0.04}, {"member": "Ti", "note": "Its own record lists doubts.", "PBEsol": -0.34, "RPBE": -0.29}, {"member": "W", "note": "Its own record lists doubts.", "r²SCAN+rVV10": 0.29, "RPBE": 0.34}, {"member": "Zn", "note": "Its own record lists doubts.", "PBEsol": 0.07, "r²SCAN+rVV10": 0.12, "RPBE": 0.03}]}, {"quantity": "energy per atom over the bulk metal, in eV", "methods_and_checks": ["Slab DFT in our DFT code, on the lowest flat and heaped clusters that a search with learned potentials and DFT found. Each semilocal method relaxed those, and any hybrid's or VASP's values are single points. A positive binding is a gain. One that breaks or much stretches a bond of the slab counts as reacted, and is used only where no other was found, or where most clusters react. A cluster is heaped if an atom sits on top of others, or stands over 1.2 Å above one and clearly further from the slab, so an upright one counts. Any other is called flat, and can be tilted, puckered or even three-dimensional. Either may be a saddle. This method missed our own marks against measurements. In r²SCAN+rVV10, dimers' binding on metals had a median error of 47% (0.09 eV; always guessing the measured median gives 34%), too strong in 6 of 14, with the right sign in 10 of 11 changes over 0.1 eV. Lone atoms' binding, nearly all on metals, had a median error of 26% (0.53 eV; always guessing the measured median gives 15%), too strong in 21 of 26, with the right sign in 48 of 62 changes over 0.1 eV. Whether the flat cluster of six is the lower gave the observed wetting in 50 of 59 pairs, and wrongly said 'wets' in 9 and 'does not wet' in 0, while guessing that metals alone are wetted gets 50. No nitride, silica or passivated face was among these. The search can miss a form's lowest cluster, and the slab, its mesh or a sheet's cell can be too small. A search of twice the effort from another seed, on 25 random pairs whose surface mostly stays intact, ended over 0.1 eV lower for 8 of 129 structures and as much higher for 1 (by at most 1.2 eV, or 11% of that one's binding against free atoms). It found 6 forms that the first hadn't, and missed 3. With a denser mesh (and a metal one layer thicker) or a wider sheet, the binding per atom of 12 clusters of four against free atoms moved by at most 0.09 eV (2%). Heaped less flat moved by at most 0.11 eV (10% of its mean size), but for one case whose new search missed the lowest heap, by 2.0 eV."], "members": [{"member": "Ag", "note": "Its own record lists doubts.", "PBEsol": 0.06, "r²SCAN+rVV10": 0.13, "RPBE": -0.09}, {"member": "Al", "note": "Its own record lists doubts.", "PBEsol": -0.71, "r²SCAN+rVV10": -0.77, "RPBE": -0.59}, {"member": "Au", "note": "In r²SCAN+rVV10 its lone adatom is another, from a wider search. Its own record lists doubts.", "PBEsol": -0.12, "r²SCAN+rVV10": -0.04, "RPBE": -0.3}, {"member": "Co", "note": "Its own record lists doubts.", "PBEsol": 0.83, "r²SCAN+rVV10": 0.62, "RPBE": 0.63}, {"member": "Cu", "note": "Its own record lists doubts.", "PBEsol": 0.29, "r²SCAN+rVV10": 0.34, "RPBE": 0.16}, {"member": "Fe", "note": "Its own record lists doubts.", "PBEsol": 0.75, "r²SCAN+rVV10": 0.58, "RPBE": 0.55}, {"member": "Ir", "note": "Its own record lists doubts.", "PBEsol": 0.97, "r²SCAN+rVV10": 0.96, "RPBE": 0.74}, {"member": "Mo", "note": "Its own record lists doubts.", "PBEsol": 1.18, "r²SCAN+rVV10": 1.15, "RPBE": 1.04}, {"member": "Nb", "note": "Its own record lists doubts.", "PBEsol": 0.52, "r²SCAN+rVV10": 0.46, "RPBE": 0.51}, {"member": "Pd", "note": "Its own record lists doubts.", "PBEsol": 0.0, "r²SCAN+rVV10": 0.04, "RPBE": -0.22}, {"member": "Pt", "note": "Its own record lists doubts.", "PBEsol": 0.13, "r²SCAN+rVV10": 0.12, "RPBE": -0.09}, {"member": "Re", "note": "Its own record lists doubts.", "PBEsol": 1.55, "r²SCAN+rVV10": 1.59, "RPBE": 1.4}, {"member": "Rh", "note": "In r²SCAN+rVV10 its lone adatom is another, from a wider search. Its own record lists doubts.", "PBEsol": 0.66, "r²SCAN+rVV10": 0.61, "RPBE": 0.42}, {"member": "Ru", "note": "Its own record lists doubts.", "PBEsol": 1.2, "r²SCAN+rVV10": 1.11, "RPBE": 0.95}, {"member": "Ta", "note": "Its own record lists doubts.", "PBEsol": 0.79, "r²SCAN+rVV10": 0.8, "RPBE": 0.8}, {"member": "Ti", "note": "Its own record lists doubts.", "PBEsol": -0.41, "r²SCAN+rVV10": -0.47, "RPBE": -0.27}, {"member": "W", "note": "Its own record lists doubts.", "PBEsol": 1.69, "r²SCAN+rVV10": 1.81, "RPBE": 1.61}, {"member": "Zn", "note": "Its own record lists doubts.", "PBEsol": -0.43, "r²SCAN+rVV10": -0.42, "RPBE": -0.46}], "agreement": {"margin": 0.04, "r²SCAN+rVV10 against PBEsol": {"on_each_member's_sign": {"agree": 16, "disagree": 0, "too_close_to_tell": 2}, "on_each_pair's_order": {"agree": 145, "disagree": 0, "too_close_to_tell": 8}, "mean_difference": -0.0183, "mean_absolute_difference_as_percent_of_the_mean_size": 9.5, "mean_absolute_difference_in_changes_between_members_as_percent_of_their_mean_size": 11.8}, "RPBE against PBEsol": {"on_each_member's_sign": {"agree": 15, "disagree": 2, "too_close_to_tell": 1}, "on_each_pair's_order": {"agree": 144, "disagree": 2, "too_close_to_tell": 7}, "mean_difference": -0.12, "mean_absolute_difference_as_percent_of_the_mean_size": 22.0, "mean_absolute_difference_in_changes_between_members_as_percent_of_their_mean_size": 16.4}}}]}